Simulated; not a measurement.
{"material": "I4/mmm Sr₂TiO₄(001) on Cmcm Sr₂Ta₂O₇(010)", "family": "junctions of semiconductors and insulators", "design": {"substrate": "Sr2Ta2O7", "film": "Sr2TiO4", "fit": 1}, "method": "One abrupt interface between two stoichiometric slabs in vacuum, at 0 K, with the film strained to the substrate. Indices are on the axes of each space group's standard setting. Each crystal was relaxed beforehand in r²SCAN+rVV10 in VASP. The learned potential PET-MAD ranked its faces and endings, and with D3 chose the arrangement, and but for magnetic metals and some other magnets set the film's thinning and inner displacements and each slab's far face, which DFT holds as they are. r²SCAN+rVV10 in our DFT code (PAW, 480 eV, dipole correction) relaxed up to 6 Å on each side of the interface, and the same atoms of each slab alone, for up to three pairs of endings. The values are those of the pair with the highest work of separation less the cost of its two cuts, which is the potential's less what the bare slabs gain in DFT. Band edges are those of the unstrained bulk crystals in HSE06, plus any spin–orbit shift from r²SCAN in VASP, lined up by the atoms' potentials in each slab's middle, and followed to the interface along any field there.", "check_against_measurements": {"summary": "The valence offsets were compared with published measurements on 103 pairs, whatever face was measured, and the conduction offsets on 40, many of them derived from measured gaps. They were 0.91 and 0.93 eV off (root mean square). Half of the valence offsets were within 0.38 eV, but 19 missed by over 1 eV, and the worst by 3.9 eV. Sorted afterwards, those with a face that is said to be made neutral by a partly filled plane, or with a warning of a field, did no better than predicting no change, and those with a gap of over 6 eV were about 1.2 eV off. The work and the dipole are unchecked. About a fifth of the library was added after this comparison: most of its magnets, ordered alloys and semimetals, every crystal of over 24 atoms, and those with Pr, Nd or a noble gas.", "properties": {"valence offset": {"bar": "missed, with a mean error in a change of 0.92 eV, against a bar of 0.35 and 1.76 for predicting no change", "least_change_taken_as_resolved": "0.95 eV"}, "conduction offset": {"bar": "missed, with a mean error in a change of 0.70 eV, against a bar of 0.35 and 1.42 for predicting no change", "least_change_taken_as_resolved": "0.95 eV"}}}, "known_limit": "Our DFT code often warns that a k-mesh, which is shifted off Γ, lacks the crystal's symmetry. For 107 bulk crystals with that warning, the HSE06 gaps were within 0.1 eV of VASP's. Its effect on the slabs is untested.", "warnings": ["Nothing tests how far the two crystals would react in time, or whether this interface could be grown. Other faces, endings or oxygen contents can give very different values."], "substrate": {"formula": "Sr2Ta2O7", "space_group": "Cmcm", "lattice_lengths_A": [3.955, 27.185, 5.689], "face": "(010)", "cells_in_the_ending": 1, "outer_planes_before_relaxing": "SrO₂, TaO at 1.6 Å", "on_the_relaxed_bare_face": "each element's outermost atom lies at a depth of 0.0 Å for O, 0.5 Å for Sr and 1.2 Å for Ta", "hse06_gap_eV": 4.36, "r2scan_rvv10_gap_without_spin_orbit_coupling_eV": 3.43, "spin_orbit_coupling_included": true, "bare_ionisation_energy_eV": 7.57, "bare_electron_affinity_eV": 3.21}, "film": {"formula": "Sr2TiO4", "space_group": "I4/mmm", "lattice_lengths_A": [3.881, 3.881, 12.579], "face": "(001)", "cells_in_the_ending": 1, "outer_planes_before_relaxing": "SrO, TiO₂ at 2.0 Å", "on_the_relaxed_bare_face": "each element's outermost atom lies at a depth of 0.0 Å for O, 0.2 Å for Sr and 1.9 Å for Ti", "note": "The lattice lengths are the unstrained crystal's, and the bare levels the strained film's.", "hse06_gap_eV": 3.53, "r2scan_rvv10_gap_without_spin_orbit_coupling_eV": 2.43, "spin_orbit_coupling_included": true, "bare_ionisation_energy_eV": 4.83, "bare_electron_affinity_eV": 1.3}, "fit": "3 cells of Sr₂TiO₄(001) on 2 of Sr₂Ta₂O₇(010), with [010] along [100], in 45.0 Å² and 151 atoms; the film is strained by +1.9% and −2.3% in the plane and +0.3% along its normal", "values": {"valence_offset_eV": 1.57, "conduction_offset_eV": 0.74, "work_of_separation_J_per_m2": 1.23, "shortest_distance_across_A": 2.45, "interface_dipole_eV": -1.17, "alignment": "staggered (type II), with the lower conduction edge in Sr₂Ta₂O₇ and the higher valence edge in Sr₂TiO₄"}, "standard_errors": {}, "definitions": {"valence_offset_eV": "The film's valence edge less the substrate's.", "conduction_offset_eV": "The film's conduction edge less the substrate's.", "work_of_separation_J_per_m2": "The energy to part the interface into two relaxed slabs, with the film still strained.", "shortest_distance_across_A": "The shortest distance between an atom of the substrate and one of the film.", "interface_dipole_eV": "How far joining raises the film's levels against the substrate's, from where a common vacuum level puts them."}, "search": ["the learned potential PET-MAD, with D3's dispersion, relaxed 32 placings, and has a work of separation of 1.29 J/m² for this one", "Sr₂Ta₂O₇ ends, before relaxing and in one cell of its face, in SrO₂, TaO at 1.6 Å", "Sr₂TiO₄ ends, before relaxing and in one cell of its face, in SrO, TiO₂ at 2.0 Å"], "other_endings": [], "bonding": "shortest distance across 2.45 Å (O–Sr, the film's atom first); contacts within 1.17 times their covalent radii and 0.7 Å of both atoms' shortest: O–Sr 4.4 per nm² at 2.45 Å, Sr–O 8.9 per nm² at 2.55–2.67 Å", "structure": {"cell_A": [[3.955, 0.0, 0.0], [0.0, 11.379, 0.0], [0.0, 0.0, 57.6]], "symbols": "Sr O O Ta O O O Ta Sr O O O O Sr Ta O O O Ta O O Sr Sr O O Ta O O O Ta Sr O O O O Sr Ta O O O Ta O O Sr Sr O O Ta O O O Ta Sr O O O O Sr Ta O O O Ta O O Sr Sr O O Ta O O O Ta Sr O O O O Sr Ta O O O Ta O O Sr O Sr Ti O O Sr O O Sr Ti O O Sr O O Sr Ti O O Sr O O Sr Ti O O Sr O O Sr Ti O O Sr O O Sr Ti O O Sr O O Sr Ti O O Sr O O Sr Ti O O Sr O O Sr Ti O O Sr O", "substrate_atoms": 88, "positions_from_the_learned_potential_A": [[0.0, 4.26, 7.53], [1.98, 2.86, 7.02], [1.98, 11.35, 7.03], [1.98, 1.42, 8.14], [0.0, 1.42, 8.5], [1.97, 2.82, 9.86], [1.98, 0.03, 9.87], [1.98, 4.27, 11.09], [0.01, 1.42, 11.11], [0.0, 4.27, 11.3], [1.98, 2.84, 12.58], [1.98, 0.0, 12.58], [3.95, 1.42, 13.87], [3.95, 4.27, 14.04], [1.98, 1.42, 14.08], [1.98, 2.89, 15.29], [1.98, 5.64, 15.29], [3.95, 4.27, 16.65], [1.98, 4.27, 16.93], [1.98, 2.91, 18.21], [1.98, 5.63, 18.21], [3.95, 1.42, 18.37], [1.98, 4.27, 20.39], [0.0, 2.78, 20.55], [0.0, 0.06, 20.55], [0.0, 1.42, 21.83], [1.98, 1.42, 22.11], [3.95, 2.8, 23.47], [3.95, 0.05, 23.47], [0.0, 4.27, 24.68], [1.98, 1.42, 24.72], [1.98, 4.27, 24.9], [0.0, 2.84, 26.18], [0.0, 0.0, 26.18], [1.98, 1.41, 27.47], [1.98, 4.27, 27.58], [3.95, 1.4, 27.66], [3.95, 2.88, 28.87], [3.95, 5.66, 28.88], [1.98, 4.27, 30.21], [0.0, 4.27, 30.49], [0.0, 2.92, 31.74], [0.0, 5.62, 31.74], [1.98, 1.53, 31.54], [0.0, 9.95, 7.53], [1.98, 8.55, 7.02], [1.98, 5.66, 7.03], [1.98, 7.11, 8.14], [0.0, 7.11, 8.5], [1.97, 8.51, 9.86], [1.98, 5.72, 9.87], [1.98, 9.96, 11.09], [0.01, 7.11, 11.11], [0.0, 9.96, 11.3], [1.98, 8.53, 12.58], [1.98, 5.69, 12.58], [3.95, 7.11, 13.87], [3.95, 9.96, 14.04], [1.98, 7.11, 14.08], [1.98, 8.58, 15.29], [1.98, 11.33, 15.29], [3.95, 9.96, 16.65], [1.98, 9.96, 16.93], [1.98, 8.6, 18.21], [1.98, 11.32, 18.21], [3.95, 7.11, 18.37], [1.98, 9.96, 20.39], [0.0, 8.47, 20.55], [0.0, 5.75, 20.55], [0.0, 7.11, 21.83], [1.98, 7.11, 22.11], [3.95, 8.49, 23.47], [3.95, 5.74, 23.47], [0.0, 9.96, 24.68], [1.98, 7.11, 24.72], [1.98, 9.96, 24.9], [0.0, 8.53, 26.18], [0.0, 5.69, 26.18], [1.98, 7.12, 27.47], [1.98, 9.96, 27.65], [0.0, 7.13, 27.66], [3.95, 8.58, 28.89], [3.95, 11.33, 28.9], [1.98, 9.96, 30.28], [0.0, 9.96, 30.6], [3.95, 8.52, 31.75], [0.0, 0.02, 31.76], [1.98, 7.0, 31.54], [1.97, 6.17, 50.58], [0.01, 4.28, 50.41], [1.99, 6.18, 48.64], [3.95, 6.18, 48.63], [1.97, 4.28, 48.61], [0.0, 4.28, 46.77], [1.97, 6.18, 46.62], [0.0, 4.28, 44.3], [1.98, 6.17, 44.15], [0.0, 4.28, 42.31], [1.98, 4.28, 42.31], [0.0, 6.17, 42.31], [1.98, 6.17, 40.47], [0.0, 4.28, 40.32], [1.98, 6.06, 37.95], [3.95, 4.28, 37.79], [1.97, 6.18, 35.93], [0.0, 6.16, 35.94], [1.98, 4.28, 35.72], [3.95, 4.27, 34.01], [1.98, 2.13, 33.96], [1.97, 2.38, 50.58], [0.01, 0.49, 50.41], [1.99, 2.38, 48.64], [3.95, 2.38, 48.63], [1.97, 0.49, 48.61], [0.0, 0.49, 46.77], [1.97, 2.38, 46.62], [0.0, 0.48, 44.3], [1.98, 2.38, 44.15], [0.0, 0.48, 42.31], [1.98, 0.48, 42.31], [0.0, 2.38, 42.31], [1.98, 2.38, 40.47], [0.0, 0.48, 40.32], [1.98, 2.5, 37.95], [3.95, 0.52, 37.86], [1.97, 2.38, 35.93], [0.0, 2.39, 35.94], [1.98, 0.49, 36.14], [3.95, 0.37, 34.27], [1.98, 9.97, 34.21], [1.97, 9.97, 50.58], [0.01, 8.07, 50.41], [1.99, 9.97, 48.64], [3.95, 9.97, 48.63], [1.97, 8.07, 48.61], [0.0, 8.07, 46.77], [1.97, 9.97, 46.62], [0.0, 8.07, 44.3], [1.98, 9.97, 44.15], [0.0, 8.07, 42.31], [1.98, 8.07, 42.31], [0.0, 9.97, 42.31], [1.98, 9.97, 40.47], [0.0, 8.07, 40.32], [1.99, 9.97, 38.1], [3.95, 8.03, 37.85], [1.97, 9.97, 36.11], [0.01, 9.97, 36.13], [1.98, 8.06, 36.14], [0.0, 8.19, 34.27], [1.98, 6.43, 33.96]], "relaxed_positions_A": [[0.0, 4.26, 7.53], [1.98, 2.86, 7.02], [1.98, 11.35, 7.03], [1.98, 1.42, 8.14], [0.0, 1.42, 8.5], [1.97, 2.82, 9.86], [1.98, 0.03, 9.87], [1.98, 4.27, 11.09], [0.01, 1.42, 11.11], [0.0, 4.27, 11.3], [1.98, 2.84, 12.58], [1.98, 0.0, 12.58], [3.95, 1.42, 13.87], [3.95, 4.27, 14.04], [1.98, 1.42, 14.08], [1.98, 2.89, 15.29], [1.98, 5.64, 15.29], [3.95, 4.27, 16.65], [1.98, 4.27, 16.93], [1.98, 2.91, 18.21], [1.98, 5.63, 18.21], [3.95, 1.42, 18.37], [1.98, 4.27, 20.39], [0.0, 2.78, 20.55], [0.0, 0.06, 20.55], [0.0, 1.42, 21.83], [1.98, 1.42, 22.11], [3.95, 2.8, 23.47], [3.95, 0.05, 23.47], [0.0, 4.27, 24.68], [1.98, 1.42, 24.72], [1.98, 4.27, 24.9], [0.0, 2.84, 26.18], [0.0, 0.0, 26.18], [1.98, 1.41, 27.46], [1.98, 4.27, 27.6], [3.95, 1.4, 27.67], [3.96, 2.88, 28.87], [3.96, 5.65, 28.87], [1.98, 4.27, 30.21], [0.0, 4.27, 30.5], [0.0, 2.92, 31.74], [0.0, 5.62, 31.75], [1.98, 1.53, 31.6], [0.0, 9.95, 7.53], [1.98, 8.55, 7.02], [1.98, 5.66, 7.03], [1.98, 7.11, 8.14], [0.0, 7.11, 8.5], [1.97, 8.51, 9.86], [1.98, 5.72, 9.87], [1.98, 9.96, 11.09], [0.01, 7.11, 11.11], [0.0, 9.96, 11.3], [1.98, 8.53, 12.58], [1.98, 5.69, 12.58], [3.95, 7.11, 13.87], [3.95, 9.96, 14.04], [1.98, 7.11, 14.08], [1.98, 8.58, 15.29], [1.98, 11.33, 15.29], [3.95, 9.96, 16.65], [1.98, 9.96, 16.93], [1.98, 8.6, 18.21], [1.98, 11.32, 18.21], [3.95, 7.11, 18.37], [1.98, 9.96, 20.39], [0.0, 8.47, 20.55], [0.0, 5.75, 20.55], [0.0, 7.11, 21.83], [1.98, 7.11, 22.11], [3.95, 8.49, 23.47], [3.95, 5.74, 23.47], [0.0, 9.96, 24.68], [1.98, 7.11, 24.72], [1.98, 9.96, 24.9], [0.0, 8.53, 26.18], [0.0, 5.69, 26.18], [1.98, 7.13, 27.46], [1.98, 9.96, 27.68], [0.0, 7.13, 27.67], [3.96, 8.58, 28.9], [3.96, 11.34, 28.9], [1.98, 9.96, 30.28], [0.0, 9.96, 30.62], [3.96, 8.52, 31.78], [0.0, 0.01, 31.78], [1.98, 7.01, 31.6], [1.97, 6.17, 50.6], [0.01, 4.28, 50.43], [1.99, 6.18, 48.66], [3.95, 6.17, 48.65], [1.97, 4.28, 48.64], [0.0, 4.28, 46.79], [1.97, 6.17, 46.64], [0.0, 4.28, 44.33], [1.98, 6.17, 44.17], [0.0, 4.28, 42.33], [1.98, 4.28, 42.33], [0.0, 6.17, 42.33], [1.98, 6.17, 40.49], [0.0, 4.28, 40.34], [1.98, 6.06, 37.97], [3.95, 4.28, 37.83], [1.97, 6.17, 35.97], [0.0, 6.16, 35.97], [1.98, 4.27, 35.76], [3.95, 4.27, 34.05], [1.98, 2.13, 33.98], [1.97, 2.38, 50.6], [0.01, 0.49, 50.43], [1.99, 2.38, 48.66], [3.95, 2.38, 48.65], [1.97, 0.48, 48.64], [0.0, 0.48, 46.79], [1.97, 2.38, 46.64], [0.0, 0.48, 44.33], [1.98, 2.38, 44.17], [0.0, 0.48, 42.33], [1.98, 0.48, 42.33], [0.0, 2.38, 42.33], [1.98, 2.38, 40.49], [0.0, 0.48, 40.34], [1.98, 2.49, 37.97], [3.95, 0.51, 37.89], [1.97, 2.38, 35.97], [0.0, 2.39, 35.97], [1.98, 0.49, 36.15], [3.95, 0.37, 34.31], [1.98, 9.97, 34.22], [1.97, 9.96, 50.6], [0.01, 8.07, 50.43], [1.99, 9.97, 48.66], [3.95, 9.97, 48.65], [1.97, 8.07, 48.64], [0.0, 8.07, 46.79], [1.97, 9.97, 46.64], [0.0, 8.07, 44.33], [1.98, 9.96, 44.17], [0.0, 8.07, 42.33], [1.98, 8.07, 42.33], [0.0, 9.96, 42.33], [1.98, 9.96, 40.49], [0.0, 8.07, 40.34], [1.98, 9.96, 38.11], [3.95, 8.04, 37.89], [1.97, 9.96, 36.12], [0.0, 9.96, 36.15], [1.98, 8.06, 36.15], [-0.0, 8.18, 34.31], [1.98, 6.42, 33.98]], "largest_force_eV_per_A": 0.049}, "run_times": ["structure search with the learned potential PET-MAD and D3 (151 atoms): 377 s on 16 vCPUs (AMD EPYC).", "r²SCAN+rVV10 potentials and edges of a bulk crystal in our DFT code, 2 runs (7 to 22 atoms): 4 to 7 s each on 16 vCPUs (AMD EPYC).", "HSE06 band edges of a bulk crystal in our DFT code (22 atoms): 16 s on 60 vCPUs (Intel Xeon).", "HSE06 band edges of a bulk crystal in our DFT code (7 atoms): 5 s on 16 vCPUs (AMD EPYC).", "r²SCAN+rVV10 relaxation of a slab in our DFT code, 3 runs (63 to 151 atoms): 64 to 578 s each on 16 vCPUs (Intel Xeon).", "r²SCAN+rVV10 single point of a slab in our DFT code, 3 runs (63 to 151 atoms): 36 to 470 s each on 16 vCPUs (Intel Xeon)."]}